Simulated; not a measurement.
{"subject": "Diffusion of the Ir interstitial along the Σ5 (310)[001] symmetric tilt boundary of IrAl (CsCl type)", "series": ["Interstitials diffusing along the Σ5 (310)[001] symmetric tilt boundary of IrAl (CsCl type), in which the moving element changes", "Diffusion of the Ir interstitial along grain boundaries of IrAl (CsCl type), in which the boundary changes"], "method": "Plane-wave PAW r²SCAN, at a cutoff of 570 eV, with no spin–orbit coupling, zero-point energy, tunnelling or entropy. The periodic cell has 156 sites and one defect, 9.0 Å from its images. Its size is fixed, as are the atoms at its second boundary, 12.8 Å away. The perfect crystal's cell has 128 sites, and meshes that are about as dense. The perfect crystal's lowest form was also relaxed in r²SCAN in a cell of 432 sites. That changes its lowest energy by -0.48 eV in r²SCAN, and the segregation energies count from there. PBEsol and RPBE take r²SCAN's change. The perfect crystal's barriers are still the smaller cell's. A learned potential proposed the defect's forms and the hops between them, some of several atoms at once, within about 4.5 Å of the boundary. An optimiser of ours then relaxed on r²SCAN's forces the forms that might be lowest, and the forms and saddles of the lowest routes, aiming at 0.03 eV/Å, on 4 k-points and with a Gaussian smearing of 0.25 eV. Those runs had no spin. Each relaxed hop was traced from end to end, in steps that move no atom by more than about 1 Å, so a short one may have no points but its ends and its top. No frequencies were calculated. Each energy is a single point on 26 k-points, with a search for lower electronic states, extrapolated from a smearing of 0.15 eV. There the program solves a few k-points and interpolates to the rest, and the search's trials take a coarser mesh. The other methods are such single points on r²SCAN's deciding structures, on 26 k-points, scaled to their own volume of IrAl: PBEsol (330 eV, lengths × 0.9984) and RPBE (330 eV, lengths × 1.0128). Lengths, charges and moments are r²SCAN's. A route is a chain of hops that carries the defect on without end, at least partly along the named direction, and its migration barrier is its highest point over that defect's lowest form. Forms with Ir on the other element's site, beside an extra atom of that, were sought too, and a barrier counts from one if it's lowest. Hops to them weren't sought systematically, though any that turned up count, and that atom wasn't followed away. The clean boundary has the crystal's composition, and a strongly bound defect may mean that a real one doesn't. Each migration barrier counts from the lowest state in its own cell, so where the boundary binds the mover it can have a higher one than the crystal and still carry more.", "known_errors": "In random cases without a gap, a second search, twice as hard and on another potential, changed the easiest direction's value by 0.03 eV on average (2% of the mean value), and by over 0.1 eV in 4 of 32, and the other direction's by 0.02 eV on average (1% of the mean value), and by over 0.1 eV in 3 of 32. In tests, mostly of metals' grain boundaries, a new search in a cell of about twice the area changed the easiest direction's value by 0.15 eV on average (8% of the mean value), and by over 0.1 eV in 7 of 12, and the other direction's by 0.13 eV on average (6% of the mean value), and by over 0.1 eV in 3 of 11. One ordered boundary or interface at 0 K isn't a real one, which is more disordered and has many routes. Perfect IrAl is barely stable against vacancies, and in r²SCAN slightly unstable. ", "lab_check": "Too few measurements could be compared to pass or fail our migration barriers in conducting compounds. The mean error of r²SCAN was 1.56 eV for 3 loosely measured activation energies of guests in films of TiN (205% of their size, with all of ours too high). Such measurements disagree widely, and a film may have open gaps between its grains.", "clean_boundary": {"method": "r²SCAN", "crystal": "CsCl type", "sigma": 5, "disorientation_deg": 36.87, "energy_J_m2": 1.369, "excess_volume_A": 0.5, "work_of_separation_J_m2": 3.67, "roomiest_hole_radius_A": 2.25, "roomiest_hole_radius_in_the_bulk_A": 1.67, "repeat_in_coincidence_cells": 1, "found_by": "A search of 1,011 trials on interatomic potentials, ranked by the learned PET-MAD, varied the grains' slide, the boundary's number of atoms and its repeat, at the crystal's composition. r²SCAN relaxed the lowest candidates, and this is the lowest of those that ended soundly, or the simplest that ties with it."}, "doubts": ["Some of these results are doubtful; see the notes after them."], "in_the_perfect_crystal": [{"defect": "the Ir interstitial", "searched": {"PET-MAD": {"starts": 64, "forms": 1, "paths": 83}, "r²SCAN": {"forms": 1, "paths": 2}}, "forms": [{"form": "A", "atoms_between_sites": ["Ir", "Ir"], "Ir_atom_farthest_off_a_site": {"neighbours_A": {"Al": [2.23, 2.23], "Ir": [2.26]}, "next_atom_beyond_those_A": 2.52, "Voronoi_volume_A3": 12.3, "from_the_nearest_Ir_site_A": 1.13, "Bader_charge_e": -1.79}, "host_atoms_well_off_their_sites": 2, "over_the_lowest_form_eV": {"r²SCAN": 0.0}}], "main_hops": [{"hop": 1, "between_forms": ["A", "A"], "atoms_that_move_A": [["Ir", 1.4], ["Ir", 0.97], ["Ir", 0.97]], "Ir_at_the_top": {"neighbours_A": {"Al": [2.17, 2.17, 2.76, 2.76], "Ir": [2.32, 2.32, 2.73, 2.73]}, "next_atom_beyond_those_A": 3.34, "Voronoi_volume_A3": 12.5, "Bader_charge_e": -1.47}}], "lowest_route_in_any_direction": {"hops_in_a_repeat": 2, "repeat_A": 4.23, "highest_hop": 1}}], "at_the_boundary": [{"defect": "the Ir interstitial", "searched": {"PET-MAD": {"starts": 241, "forms": 9, "paths": 112}, "r²SCAN": {"forms": 7, "paths": 4, "further_tops_looked_at": 3}}, "forms": [{"form": "A", "atoms_between_sites": ["Ir"], "Ir_atom_farthest_off_a_site": {"height_A": 0.14, "neighbours_A": {"Al": [2.37, 2.37, 2.41, 2.41, 2.62, 2.62], "Ir": [2.5, 2.63, 2.87]}, "next_atom_beyond_those_A": 3.39, "Voronoi_volume_A3": 12.6, "from_the_nearest_Ir_site_A": 2.22}, "host_atoms_well_off_their_sites": 1, "over_the_lowest_form_eV": {"r²SCAN": 0.0}}, {"form": "B", "antisites": ["Ir on Al"], "atoms_between_sites": ["Al"], "Ir_atom_farthest_off_a_site": {"height_A": 1.98, "neighbours_A": {"Al": [2.26, 2.54, 2.88, 2.88], "Ir": [2.64, 2.64, 2.79, 2.79, 2.8, 2.8, 2.91, 2.91]}, "next_atom_beyond_those_A": 3.19, "Voronoi_volume_A3": 14.2, "from_the_nearest_Ir_site_A": 2.51, "Bader_charge_e": -1.01}, "host_atoms_well_off_their_sites": 2, "over_the_lowest_form_eV": {"r²SCAN": 1.39}}, {"form": "C", "antisites": ["Ir on Al"], "atoms_between_sites": ["Al"], "Ir_atom_farthest_off_a_site": {"height_A": 0.0, "neighbours_A": {"Al": [2.73, 2.73, 2.89, 2.89, 3.28, 3.41, 3.41], "Ir": [2.76, 2.76, 2.76, 2.76, 2.93, 2.94, 2.94, 2.94]}, "next_atom_beyond_those_A": 4.13, "Voronoi_volume_A3": 16.3, "from_the_nearest_Ir_site_A": 2.66, "Bader_charge_e": -0.74}, "host_atoms_well_off_their_sites": 2, "over_the_lowest_form_eV": {"r²SCAN": 1.4}}, {"form": "D", "atoms_between_sites": ["Ir"], "Ir_atom_farthest_off_a_site": {"height_A": 0.0, "neighbours_A": {"Al": [2.35, 2.36], "Ir": [2.55, 2.55, 2.55, 2.55, 2.59, 2.59]}, "next_atom_beyond_those_A": 3.27, "Voronoi_volume_A3": 13.5, "from_the_nearest_Ir_site_A": 2.21, "Bader_charge_e": -1.19, "moment_muB": 0.22}, "host_atoms_well_off_their_sites": 1, "over_the_lowest_form_eV": {"r²SCAN": 2.34}}, {"form": "E", "antisites": ["Ir on Al"], "atoms_between_sites": ["Al"], "Ir_atom_farthest_off_a_site": {"height_A": 0.0, "neighbours_A": {"Al": [2.36, 2.67, 2.9, 2.9], "Ir": [2.64, 2.64, 2.75, 2.75, 2.97, 2.97, 3.03, 3.03]}, "next_atom_beyond_those_A": 3.37, "Voronoi_volume_A3": 15.5, "from_the_nearest_Ir_site_A": 2.51, "Bader_charge_e": -1.19}, "host_atoms_well_off_their_sites": 2, "over_the_lowest_form_eV": {"r²SCAN": 2.98}}, {"form": "F", "atoms_between_sites": ["Al", "Al", "Ir"], "Ir_atom_farthest_off_a_site": {"height_A": 1.78, "neighbours_A": {"Al": [2.32, 2.32, 2.69, 2.7], "Ir": [2.39, 2.55, 2.58, 2.69]}, "next_atom_beyond_those_A": 3.6, "Voronoi_volume_A3": 14.9, "from_the_nearest_Ir_site_A": 1.97, "Bader_charge_e": -1.38}, "host_atoms_well_off_their_sites": 3, "over_the_lowest_form_eV": {"r²SCAN": 3.43}}, {"form": "G", "antisites": ["Ir on Al", "Ir on Al"], "atoms_between_sites": ["Al", "Al"], "Ir_atom_farthest_off_a_site": {"height_A": 2.19, "neighbours_A": {"Al": [2.33, 2.48, 2.82], "Ir": [2.59, 2.62, 2.7, 2.8, 2.82, 3.0]}, "next_atom_beyond_those_A": 3.02, "Voronoi_volume_A3": 15.1, "from_the_nearest_Ir_site_A": 2.25, "Bader_charge_e": -0.95}, "host_atoms_well_off_their_sites": 4, "over_the_lowest_form_eV": {"r²SCAN": 3.77}}], "main_hops": [{"hop": 1, "between_forms": ["A", "A"], "atoms_that_move_A": [["Ir", 3.01]], "Ir_at_the_top": {"height_A": 0.0, "neighbours_A": {"Al": [2.24, 2.28, 2.28]}, "next_atom_beyond_those_A": 2.7, "Voronoi_volume_A3": 14.3, "Bader_charge_e": -1.86}, "top_over_its_two_ends_eV": {"r²SCAN": [2.3, 2.3]}, "top_over_the_lowest_form_eV": {"r²SCAN": 2.3}}, {"hop": 2, "between_forms": ["A", "D"], "atoms_that_move_A": [["Ir", 2.17], ["Ir", 2.02]], "Ir_at_the_top": {"height_A": 0.01, "neighbours_A": {"Al": [2.33, 2.33, 2.42, 2.42], "Ir": [2.34]}, "next_atom_beyond_those_A": 2.94, "Voronoi_volume_A3": 14.1, "Bader_charge_e": -2.34}, "top_over_its_two_ends_eV": {"r²SCAN": [2.6, 0.26]}, "top_over_the_lowest_form_eV": {"r²SCAN": 2.6}}, {"hop": 3, "between_forms": ["A", "E"], "atoms_that_move_A": [["Al", 2.34], ["Ir", 2.13]], "Al_at_the_top": {"height_A": 0.01, "neighbours_A": {"Ir": [2.29, 2.33, 2.33], "Al": [2.45, 2.62, 2.62, 2.72, 2.72]}, "next_atom_beyond_those_A": 3.29, "Voronoi_volume_A3": 13.4, "Bader_charge_e": 1.74}, "top_over_its_two_ends_eV": {"r²SCAN": [3.5, 0.51]}, "top_over_the_lowest_form_eV": {"r²SCAN": 3.5}}, {"hop": 4, "between_forms": ["D", "E"], "atoms_that_move_A": [["Ir", 2.66], ["Ir", 2.45], ["Al", 2.32]], "Ir_at_the_top": {"height_A": 0.86, "neighbours_A": {"Al": [2.27, 2.42, 2.48], "Ir": [2.41, 2.42, 2.62, 2.86]}, "next_atom_beyond_those_A": 2.96, "Voronoi_volume_A3": 13.6, "Bader_charge_e": -1.59}, "top_over_its_two_ends_eV": {"r²SCAN": [2.35, 1.7]}, "top_over_the_lowest_form_eV": {"r²SCAN": 4.69}}], "lowest_route_along_[001]": {"hops_in_a_repeat": 1, "repeat_A": {"[001]": 2.99, "[1-30]": 0.0}, "highest_hop": 1, "migration_barrier_eV": {"r²SCAN": 2.3, "PBEsol": 2.22, "RPBE": 2.09}}, "lowest_route_along_[1-30]": {"hops_in_a_repeat": 3, "repeat_A": {"[001]": 0.0, "[1-30]": 9.47}, "highest_hop": 4, "migration_barrier_eV": {"r²SCAN": 4.69, "PBEsol": 4.52, "RPBE": 4.16}}}], "result": {"along [001]": {"migration_barrier_eV": {"r²SCAN": 2.3, "PBEsol": 2.22, "RPBE": 2.09}}, "along [1-30]": {"migration_barrier_eV": {"r²SCAN": 4.69, "PBEsol": 4.52, "RPBE": 4.16}}, "segregation_energy_eV_negative_if_bound": {"r²SCAN": -7.3, "PBEsol": -7.01, "RPBE": -6.41}, "easiest_top_over_the_lowest_state_in_the_perfect_crystal_eV": {"r²SCAN": -5.0, "PBEsol": -4.79, "RPBE": -4.31}, "easiest_direction_less_the_perfect_crystal_eV": {"r²SCAN": 1.64, "PBEsol": 1.61, "RPBE": 1.52}, "with_the_segregation_energy_counted": {"about": "That difference plus the segregation energy is the change in the activation energy of the flux that this defect carries, while it's dilute and in equilibrium with the perfect crystal. A strongly bound one soon fills its sites, and then gains less. Another defect may carry more.", "easiest_direction_less_the_perfect_crystal_eV": {"r²SCAN": -5.66, "PBEsol": -5.4, "RPBE": -4.88}, "agreement": "The methods agree on the sign. In r²SCAN, PBEsol and RPBE that flux has a lower activation energy along the boundary. They span 0.78 eV, or 14% of the largest."}, "log10_rates": {"about": "The common logarithm of (kT/h) exp(−E/kT), per second, with that migration barrier as E. The prefactor is assumed, and entropies and correlation are left out, so it may be off by a few powers of ten. It's for a defect that is already there.", "at_100_C": {"easiest direction": {"r²SCAN": -18.2, "PBEsol": -17.1, "RPBE": -15.3, "spread": 2.9}, "perfect crystal": {"r²SCAN": 4.1, "PBEsol": 4.7, "RPBE": 5.2, "spread": 1.1}}, "at_400_C": {"easiest direction": {"r²SCAN": -4.1, "PBEsol": -3.5, "RPBE": -2.5, "spread": 1.6}, "perfect crystal": {"r²SCAN": 8.3, "PBEsol": 8.6, "RPBE": 8.9, "spread": 0.6}}}}, "structures": {"of": "the Ir interstitial, at the boundary, relaxed in r²SCAN", "cell_A": [[8.9808, 0.0, 0.0], [0.0, 9.4666, 0.0], [0.0, 0.0, 25.6128]], "boundary_at_z_A": 12.81, "symbols": "Al Al Al Al Al Al Al Al Al Al Al Al Al Al Al Ir Ir Ir Ir Ir Ir Ir Ir Ir Al Al Al Al Al Al Al Al Al Al Al Al Al Al Al Al Al Al Al Al Al Al Al Al Al Al Al Al Al Al Al Al Al Al Al Al Al Al Al Al Al Al Al Al Al Al Al Al Al Al Al Al Al Al Al Al Al Al Al Al Al Al Al Ir Ir Ir Ir Ir Ir Ir Ir Ir Ir Ir Ir Ir Ir Ir Ir Ir Ir Ir Ir Ir Ir Ir Ir Ir Ir Ir Ir Ir Ir Ir Ir Ir Ir Ir Ir Ir Ir Ir Ir Ir Ir Ir Ir Ir Ir Ir Ir Ir Ir Ir Ir Ir Ir Ir Ir Ir Ir Ir Ir Ir Ir Ir Ir Ir Ir Ir Ir Ir Ir", "lowest_form_A": [[1.5, 4.19, 0.0], [1.5, 1.36, 1.3], [1.5, 7.98, 1.96], [1.5, 7.98, 23.66], [1.5, 1.36, 24.31], [4.49, 4.19, 0.0], [4.49, 1.36, 1.3], [4.49, 7.98, 1.96], [4.49, 7.98, 23.66], [4.49, 1.36, 24.31], [7.48, 4.19, 0.0], [7.48, 1.36, 1.3], [7.48, 7.98, 1.96], [7.48, 7.98, 23.66], [7.48, 1.36, 24.31], [0.0, 9.08, 0.0], [0.0, 6.04, 1.29], [0.0, 6.04, 24.32], [2.99, 9.08, 0.0], [2.99, 6.04, 1.29], [2.99, 6.04, 24.32], [5.99, 9.08, 0.0], [5.99, 6.04, 1.29], [5.99, 6.04, 24.32], [1.5, 5.17, 3.07], [1.5, 2.35, 3.98], [1.5, 8.93, 4.96], [1.5, 6.13, 5.89], [1.5, 3.28, 6.87], [1.47, 0.47, 7.8], [1.5, 7.08, 8.78], [1.53, 4.24, 9.7], [1.52, 1.47, 10.82], [1.79, 8.34, 11.53], [1.56, 5.17, 12.8], [1.62, 8.25, 14.15], [1.49, 1.55, 14.85], [1.51, 4.34, 15.92], [1.51, 7.14, 16.85], [1.49, 0.54, 17.83], [1.5, 3.34, 18.76], [1.5, 6.18, 19.72], [1.5, 8.97, 20.65], [1.5, 2.38, 21.64], [1.5, 5.19, 22.54], [4.49, 5.17, 3.07], [4.49, 2.35, 3.98], [4.49, 8.93, 4.96], [4.49, 6.14, 5.89], [4.49, 3.28, 6.87], [4.49, 0.49, 7.73], [4.49, 7.06, 8.76], [4.49, 4.27, 9.71], [4.49, 1.43, 10.82], [4.49, 8.19, 11.49], [4.49, 5.31, 12.82], [4.49, 8.2, 14.11], [4.49, 1.55, 14.9], [4.49, 4.34, 15.92], [4.49, 7.13, 16.84], [4.49, 0.55, 17.86], [4.49, 3.34, 18.76], [4.49, 6.18, 19.72], [4.49, 8.98, 20.65], [4.49, 2.38, 21.64], [4.49, 5.19, 22.54], [7.48, 5.17, 3.07], [7.48, 2.35, 3.98], [7.48, 8.93, 4.96], [7.48, 6.13, 5.89], [7.49, 3.28, 6.87], [7.51, 0.47, 7.8], [7.48, 7.08, 8.78], [7.45, 4.24, 9.7], [7.47, 1.47, 10.82], [7.19, 8.33, 11.53], [7.43, 5.17, 12.8], [7.37, 8.25, 14.15], [7.5, 1.55, 14.85], [7.48, 4.34, 15.92], [7.48, 7.14, 16.85], [7.5, 0.54, 17.83], [7.49, 3.34, 18.76], [7.48, 6.18, 19.72], [7.48, 8.97, 20.65], [7.48, 2.38, 21.64], [7.48, 5.19, 22.54], [0.0, 3.26, 2.08], [0.0, 0.38, 3.06], [0.0, 7.08, 4.03], [0.0, 4.22, 4.96], [0.0, 1.38, 5.88], [0.0, 8.02, 6.86], [0.0, 5.18, 7.75], [0.0, 2.34, 8.74], [0.0, 9.01, 9.75], [-0.0, 6.04, 10.49], [0.0, 3.37, 11.5], [0.0, 0.67, 12.9], [0.0, 3.46, 14.12], [0.0, 6.21, 15.07], [0.0, 9.1, 15.94], [0.0, 2.42, 16.9], [0.0, 5.25, 17.85], [0.0, 8.08, 18.75], [0.0, 1.44, 19.74], [0.0, 4.26, 20.64], [0.0, 7.1, 21.59], [0.0, 0.4, 22.55], [0.0, 3.27, 23.53], [3.0, 3.26, 2.08], [2.99, 0.39, 3.07], [2.99, 7.07, 4.02], [3.0, 4.22, 4.97], [2.99, 1.39, 5.87], [2.99, 8.02, 6.83], [3.0, 5.19, 7.78], [3.0, 2.34, 8.73], [3.03, 9.03, 9.58], [3.01, 6.2, 10.7], [3.01, 3.38, 11.51], [3.03, 0.63, 12.98], [3.01, 3.46, 14.13], [3.01, 6.26, 14.94], [3.01, 9.11, 15.98], [2.99, 2.42, 16.91], [3.0, 5.25, 17.84], [3.0, 8.08, 18.75], [2.99, 1.44, 19.74], [3.0, 4.26, 20.65], [2.99, 7.1, 21.58], [2.99, 0.4, 22.54], [2.99, 3.27, 23.53], [5.99, 3.26, 2.08], [5.99, 0.39, 3.06], [5.99, 7.07, 4.02], [5.99, 4.22, 4.97], [5.99, 1.39, 5.87], [5.99, 8.02, 6.83], [5.98, 5.19, 7.78], [5.98, 2.34, 8.73], [5.96, 9.03, 9.58], [5.97, 6.2, 10.7], [5.97, 3.38, 11.51], [5.96, 0.63, 12.98], [5.98, 3.46, 14.13], [5.97, 6.26, 14.94], [5.97, 9.11, 15.98], [5.99, 2.42, 16.91], [5.99, 5.25, 17.84], [5.99, 8.08, 18.75], [5.99, 1.44, 19.74], [5.99, 4.26, 20.65], [5.99, 7.11, 21.58], [5.99, 0.4, 22.54], [5.99, 3.27, 23.53], [0.0, 7.27, 12.66]], "top_of_the_easiest_route_A": [[1.5, 4.19, 0.0], [1.5, 1.36, 1.3], [1.5, 7.98, 1.96], [1.5, 7.98, 23.66], [1.5, 1.36, 24.31], [4.49, 4.19, 0.0], [4.49, 1.36, 1.3], [4.49, 7.98, 1.96], [4.49, 7.98, 23.66], [4.49, 1.36, 24.31], [7.48, 4.19, 0.0], [7.48, 1.36, 1.3], [7.48, 7.98, 1.96], [7.48, 7.98, 23.66], [7.48, 1.36, 24.31], [0.0, 9.08, 0.0], [0.0, 6.04, 1.29], [0.0, 6.04, 24.32], [2.99, 9.08, 0.0], [2.99, 6.04, 1.29], [2.99, 6.04, 24.32], [5.99, 9.08, 0.0], [5.99, 6.04, 1.29], [5.99, 6.04, 24.32], [1.5, 5.17, 3.07], [1.5, 2.35, 3.98], [1.5, 8.94, 4.96], [1.49, 6.14, 5.89], [1.5, 3.29, 6.86], [1.51, 0.48, 7.77], [1.51, 7.07, 8.78], [1.53, 4.29, 9.69], [1.56, 1.37, 10.81], [1.45, 8.13, 11.5], [1.38, 5.27, 12.81], [1.45, 8.13, 14.12], [1.57, 1.47, 14.86], [1.52, 4.34, 15.94], [1.51, 7.11, 16.84], [1.51, 0.53, 17.85], [1.5, 3.33, 18.77], [1.49, 6.17, 19.73], [1.5, 8.96, 20.65], [1.5, 2.37, 21.64], [1.5, 5.18, 22.54], [4.49, 5.17, 3.07], [4.49, 2.35, 3.98], [4.49, 8.94, 4.96], [4.49, 6.14, 5.89], [4.49, 3.29, 6.86], [4.48, 0.48, 7.77], [4.48, 7.07, 8.78], [4.46, 4.29, 9.69], [4.43, 1.37, 10.81], [4.54, 8.13, 11.5], [4.62, 5.27, 12.81], [4.54, 8.13, 14.12], [4.42, 1.47, 14.86], [4.46, 4.34, 15.94], [4.48, 7.11, 16.84], [4.48, 0.53, 17.84], [4.49, 3.33, 18.77], [4.5, 6.17, 19.73], [4.49, 8.96, 20.65], [4.49, 2.37, 21.64], [4.49, 5.18, 22.54], [7.48, 5.17, 3.07], [7.48, 2.35, 3.98], [7.48, 8.94, 4.95], [7.48, 6.14, 5.89], [7.48, 3.29, 6.87], [7.48, 0.49, 7.76], [7.48, 7.09, 8.75], [7.48, 4.23, 9.72], [7.48, 1.48, 10.75], [7.48, 8.46, 11.46], [7.48, 4.38, 12.76], [7.49, 8.43, 14.19], [7.49, 1.54, 14.89], [7.48, 4.29, 15.91], [7.48, 7.13, 16.86], [7.48, 0.54, 17.85], [7.48, 3.33, 18.76], [7.48, 6.17, 19.72], [7.48, 8.97, 20.65], [7.48, 2.37, 21.64], [7.48, 5.18, 22.54], [-0.0, 3.26, 2.08], [0.0, 0.39, 3.06], [-0.0, 7.08, 4.02], [0.0, 4.23, 4.97], [0.0, 1.4, 5.86], [0.0, 8.03, 6.84], [0.01, 5.2, 7.78], [0.01, 2.35, 8.71], [0.01, 9.03, 9.6], [0.0, 6.16, 10.6], [0.11, 3.27, 11.43], [0.05, 0.64, 12.94], [0.1, 3.35, 14.19], [0.0, 6.21, 15.02], [0.02, 9.09, 15.98], [0.01, 2.4, 16.92], [0.01, 5.24, 17.84], [0.0, 8.07, 18.76], [0.0, 1.42, 19.75], [-0.0, 4.26, 20.64], [-0.0, 7.1, 21.58], [0.0, 0.4, 22.55], [0.0, 3.26, 23.53], [2.99, 3.26, 2.08], [2.99, 0.39, 3.06], [2.99, 7.08, 4.03], [2.99, 4.23, 4.97], [2.99, 1.4, 5.86], [2.99, 8.02, 6.85], [2.99, 5.2, 7.77], [2.99, 2.35, 8.72], [2.99, 9.01, 9.66], [2.99, 6.2, 10.75], [2.99, 3.39, 11.52], [3.0, 0.39, 12.89], [3.0, 3.45, 14.1], [3.0, 6.24, 14.89], [3.0, 9.06, 15.94], [3.0, 2.4, 16.9], [3.0, 5.24, 17.85], [3.0, 8.06, 18.75], [3.0, 1.42, 19.75], [2.99, 4.25, 20.65], [2.99, 7.1, 21.58], [2.99, 0.4, 22.55], [3.0, 3.26, 23.54], [5.99, 3.26, 2.09], [5.99, 0.39, 3.06], [5.99, 7.08, 4.02], [5.99, 4.23, 4.97], [5.99, 1.4, 5.86], [5.98, 8.03, 6.84], [5.98, 5.2, 7.78], [5.98, 2.35, 8.71], [5.98, 9.03, 9.6], [5.99, 6.16, 10.6], [5.88, 3.27, 11.43], [5.95, 0.64, 12.94], [5.89, 3.35, 14.19], [5.99, 6.21, 15.02], [5.97, 9.09, 15.98], [5.98, 2.4, 16.92], [5.98, 5.24, 17.84], [5.99, 8.07, 18.76], [5.99, 1.42, 19.75], [5.99, 4.26, 20.64], [5.99, 7.1, 21.58], [5.99, 0.4, 22.55], [5.99, 3.26, 23.53], [-1.5, 6.61, 12.81]]}, "notes_on_the_results": {"doubts": ["For the Ir interstitial, at the boundary: its route along [1-30] passes a form with an atom on another element's site, and such routes weren't sought systematically.", "For the Ir interstitial, at the boundary: its highest hop along [1-30] moves 3 atoms at once, by 7.4 Å in all, in a cell only 9.0 Å wide, so its barrier may depend on that width."]}, "run_times": ["search for forms and paths on the learned potential PET-MAD (157 atoms): 2,799 s on 16 vCPUs (AMD EPYC).", "r²SCAN relaxations of forms, paths and saddles in the DFT code, 12 runs (129 to 157 atoms): 446 to 3,873 s each on 8 vCPUs (AMD EPYC).", "search for forms and paths on the learned potential PET-MAD, 6 runs (129 to 157 atoms): 4 to 2,996 s each on 8 vCPUs (AMD EPYC, Intel Xeon).", "r²SCAN single point, with a search for lower electronic states, in the DFT code, 13 runs (129 to 157 atoms): 37 to 61 s each on one H200.", "PBEsol stresses of the perfect crystal, for its lattice, in the DFT code (2 atoms): 8 s on 16 vCPUs (AMD EPYC).", "PBEsol single point, with a search for lower electronic states, in the DFT code, 6 runs (129 to 157 atoms): 16 to 20 s each on one H200.", "RPBE stresses of the perfect crystal, for its lattice, in the DFT code (2 atoms): 8 s on 16 vCPUs (AMD EPYC).", "RPBE single point, with a search for lower electronic states, in the DFT code, 6 runs (129 to 157 atoms): 16 to 19 s each on one H200.", "r²SCAN single point, with a search for lower electronic states, in the DFT code, 2 runs (128 to 156 atoms): 322 to 903 s each on 16 vCPUs (AMD EPYC).", "PBEsol single point, with a search for lower electronic states, in the DFT code (128 atoms): 93 s on 16 vCPUs (AMD EPYC).", "RPBE single point, with a search for lower electronic states, in the DFT code (128 atoms): 83 s on 16 vCPUs (AMD EPYC).", "r²SCAN relaxation (129 atoms): 215 s on 8 vCPUs (Intel Xeon).", "r²SCAN single point, with a search for lower electronic states, in the DFT code, 3 runs (129 to 433 atoms): 47 to 111 s each on one H100.", "r²SCAN relaxation (433 atoms): 25 s on one H100."]}